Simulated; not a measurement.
{"formula": "BaPd4Al8", "space_group": "I4/mmm", "property": "orbital make-up of the electronic states", "method": {"name": "r²SCAN, with Löwdin's projections of the states", "program": "our DFT code", "known_error": "In our tests on 61 crystals, our DFT code and VASP agreed within 0.05 eV on a centre and 1 point on a share nine times in ten, but another choice of orbitals often changes a share by 10 to 60% of itself, and typically moves a centre by 0.1 eV, or by 0.3 for an early metal's d and 0.7 for a metal's p."}, "notes": ["Our DFT code projects the states on free atoms' orbitals, made orthogonal by Löwdin's method, and our own script averages over energy, so counts and shares are approximate.", "A shell's centre is the mean energy of the middle 80% of its filled states, over all its element's atoms, and its marks are the means around their 10% and 90% points. Its count includes its share of the bonds, so a formally empty shell has one too.", "Energies are from the Fermi level, and states are counted down to −12 eV, or −17 for Ba 5p and Al 3p. A shell may have gaps between its marks, so its centre is a mean and needn't be a level. Weight in a distant band can pull a mark far out, and the centre too.", "Densities of states are of both spins, and are converged to about 5%, except beside narrow peaks and in dips. Those at the Fermi level are averaged over about 0.1 eV, so beside a steep edge they take in its tail.", "The rest of the states lies in shells that aren't named, such as most elements' outer s, or in no orbital, as between the atoms. Most metals' empty p shells aren't projected on, so their neighbours' counts and shares take in part of that weight.", "The empty d shell of Ba is projected on for the shares, and not for the counts.", "The d shell of Ba is wide enough to take in part of the neighbours' states, so its weight at the Fermi level can be too high.", "These states are calculated without spin–orbit coupling, which would split Ba 5p."], "values": {"filled_shells": {"Ba 5p": {"electrons_per_atom": 5.9, "centre_eV": -13.04, "lower_mark_eV": -13.1, "upper_mark_eV": -9.6}, "Pd 4d": {"electrons_per_atom": 9.3, "centre_eV": -3.88, "lower_mark_eV": -5.6, "upper_mark_eV": -2.2}, "Al 3p": {"electrons_per_atom": 2.2, "centre_eV": -3.59, "lower_mark_eV": -7.9, "upper_mark_eV": -0.6}}, "states_at_the_fermi_level_per_eV_per_atom": 0.25, "mean_states_per_eV_per_atom_in_ranges_from_the_fermi_level": {"−1.5 to 0 eV": 0.41, "−0.3 to 0 eV": 0.29, "0 to 0.3 eV": 0.24, "0 to 1.5 eV": 0.26}, "shares_at_the_fermi_level_percent": {"Al 3p": 51, "Pd 4d": 21, "Ba 5d": 12, "the rest": 16}, "states_at_the_fermi_level_per_eV_per_atom_of_its_element": {"Ba 5d": 0.41, "Pd 4d": 0.17, "Al 3p": 0.21}}, "structure": {"cell": {"a": 9.026, "c": 5.421}, "sites": [["Ba", "2a", 0, 0, 0], ["Pd", "8f", 0.25, 0.25, 0.25], ["Al", "8i", 0.3526, 0, 0], ["Al", "8j", 0.2693, 0.5, 0]], "relaxed_in": "r²SCAN", "starting_structure": "a guess, made by putting other elements into a known structure and scaling its cell"}, "ground_state": {"method": "r²SCAN", "program": "our DFT code", "energy_above_hull_meV_per_atom": 87, "magnetic_order": "none"}, "notes_on_the_results": {"notes": ["Within 1.5 eV of the Fermi level the density of states, per eV and atom and averaged over about 0.1 eV, is highest (0.49) at −1.30 eV. Within 1.5 eV of the Fermi level it is lowest (0.23) at +1.40 eV."]}, "run_times": {"this_property": ["Our DFT code, r²SCAN single point with density of states, 2 runs (13 atoms, 8×8×8 k-mesh, 14×14×14 k-mesh for the density of states): 24 to 34 s each on 16 vCPUs (AMD EPYC).", "Of these, the runs added for the analysis of the shells (methods run: r²SCAN) used 9.1 vCPU-minutes.", "Of these, the runs added for the analysis of the Fermi level (methods run: r²SCAN) used 6.4 vCPU-minutes.", "A calculation may also rest on runs that weren't added for it."]}}